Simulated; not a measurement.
{"material": "Pm-3m ScPt₃(110) on Fm-3m CdO(100)", "family": "metals on semiconductors and insulators", "design": {"substrate": "CdO", "film": "ScPt3", "fit": 1}, "method": "One abrupt interface between two stoichiometric slabs in vacuum, at 0 K, with the film strained to the substrate. Indices are on the axes of each space group's standard setting. Each crystal was relaxed beforehand in r²SCAN+rVV10 in VASP. The learned potential PET-MAD ranked its faces and endings, and with D3 chose the arrangement, and but for magnetic metals and some other magnets set the film's thinning and inner displacements and each slab's far face, which DFT holds as they are. r²SCAN+rVV10 in our DFT code (PAW, 480 eV, dipole correction) relaxed up to 6 Å on each side of the interface, and the same atoms of each slab alone, for up to three pairs of endings. The values are those of the pair with the highest work of separation less the cost of its two cuts, which is the potential's less what the bare slabs gain in DFT. Band edges are those of the unstrained bulk crystals in HSE06, plus any spin–orbit shift from r²SCAN in VASP, lined up by the atoms' potentials in each slab's middle, and followed to the interface along any field there.", "check_against_measurements": {"summary": "The barriers were compared with published measurements on 249 pairs, whatever face was measured and with a pair's two barriers related by its measured gap, and were 0.45 eV off for electrons and 0.53 for holes (root mean square), with the largest misses on wide gaps. Their differences between two substrates under one metal beat predicting none, though for electrons only narrowly without the gaps of over 5 eV, but those between two metals on one substrate didn't: they were 0.44 eV off against 0.38, though 70% of those measured at 0.2 eV or more had the right sign. The works were compared with those of 62 pairs, mostly from liquid drops on ceramics or glass and then raised by 28% (the median by which the solid metals' calculated surface energies exceed their liquids' measured surface tensions), and were 0.76 J/m² too high on average, most of all on nitrides, SiC and diamond, and their differences were worse than predicting none (1.04 against 0.54 J/m²). The dipole is unchecked. Where two metals' barriers were calculated to differ by 0.65 eV or more, the measured difference was typically a third of that, so a ranking of metals is the calculation's, and may not hold in real contacts. The 25 electron barriers that were calculated at 0.6 eV or less, with 1.5 eV or more for holes, were 0.5 eV too low on average. About a fifth of the library was added after this comparison: most of its magnets, ordered alloys and semimetals, every crystal of over 24 atoms, and those with Pr, Nd or a noble gas. Eleven electron barriers with those metals, seven of them Cr's, were then 0.77 eV off, or 0.43 without Cr on BN, which was 2.2 eV too low. Three more were stopped unfinished.", "properties": {"electron barrier": {"bar": "missed, with an error in a change of substrate of 0.63 eV, against a bar of 0.40 and 1.31 for predicting no change", "least_change_taken_as_resolved": "0.65 eV"}, "hole barrier": {"bar": "missed, with an error in a change of substrate of 0.80 eV, against a bar of 0.40 and 1.71 for predicting no change", "least_change_taken_as_resolved": "0.8 eV"}}, "failed": {"a barrier's change between two metals on one substrate": "an error of 0.44 eV, against a bar of 0.40 and 0.38 for predicting no change", "work of separation": "an error in a change of 1.04 J/m², against a bar of 0.45 and 0.54 for predicting no change"}}, "known_limit": "Against measurements of liquid metals on crystals with a gap, this method's works of separation did worse than predicting no change. They are those of ideal, clean faces, and can be many times the measured ones, above all on diamond, SiC and nitrides. Our DFT code often warns that a k-mesh, which is shifted off Γ, lacks the crystal's symmetry. For 107 bulk crystals with that warning, the HSE06 gaps were within 0.1 eV of VASP's. Its effect on the slabs is untested.", "warnings": ["Nothing tests how far the two crystals would react in time, or whether this interface could be grown. Other faces, endings or oxygen contents can give very different values."], "caution": "Some of these results are doubtful; see the notes after them.", "substrate": {"formula": "CdO", "space_group": "Fm-3m", "lattice_lengths_A": [4.706, 4.706, 4.706], "face": "(100)", "cells_in_the_ending": 1, "outer_planes_before_relaxing": "CdO, CdO at 2.4 Å", "on_the_relaxed_bare_face": "each element's outermost atom lies at a depth of 0.0 Å for O and 0.0 Å for Cd", "hse06_gap_eV": 0.88, "r2scan_rvv10_gap_without_spin_orbit_coupling_eV": 0.06, "spin_orbit_coupling_included": true, "bare_ionisation_energy_eV": 5.72, "bare_electron_affinity_eV": 4.84}, "film": {"formula": "ScPt3", "space_group": "Pm-3m", "lattice_lengths_A": [3.973, 3.973, 3.973], "face": "(110)", "cells_in_the_ending": 1, "outer_planes_before_relaxing": "ScPt, Pt₂ at 1.4 Å, ScPt at 2.8 Å", "on_the_relaxed_bare_face": "each element's outermost atom lies at a depth of 0.0 Å for Sc and 0.1 Å for Pt", "note": "The lattice lengths are the unstrained crystal's, and the bare levels the strained film's.", "bare_work_function_eV": 3.72}, "fit": "3 cells of ScPt₃(110) on 6 of CdO(100), with [1-11] along [011], in 66.4 Å² and 180 atoms; the film is strained by +2.6% and −3.3% in the plane and +0.7% along its normal", "values": {"electron_barrier_eV": -1.1, "hole_barrier_eV": 1.98, "work_of_separation_J_per_m2": 1.94, "shortest_distance_across_A": 2.01, "interface_dipole_eV": -0.02}, "standard_errors": {"electron_barrier_eV": 1.1, "hole_barrier_eV": 1.1, "interface_dipole_eV": 1.1}, "definitions": {"electron_barrier_eV": "The substrate's conduction edge less the Fermi level.", "hole_barrier_eV": "The Fermi level less the substrate's valence edge.", "work_of_separation_J_per_m2": "The energy to part the interface into two relaxed slabs, with the film still strained.", "shortest_distance_across_A": "The shortest distance between an atom of the substrate and one of the film.", "interface_dipole_eV": "How far joining raises the film's levels against the substrate's, from where a common vacuum level puts them.", "standard_errors": "Rough allowances for tied endings, a field in a slab, charge in r²SCAN's bands or a semimetal's gap on the k-mesh. They aren't statistical, and leave out the method's own error."}, "search": ["the learned potential PET-MAD, with D3's dispersion, relaxed 32 placings of 2 pairs of endings, and has a work of separation of 2.11 J/m² for this one", "CdO ends, before relaxing and in one cell of its face, in CdO, CdO at 2.4 Å", "ScPt₃ ends, before relaxing and in one cell of its face, in ScPt, Pt₂ at 1.4 Å, ScPt at 2.8 Å"], "other_endings": ["in the same DFT with ScPt₃ ending in Pt₂, ScPt at 1.4 Å, Pt₂ at 2.8 Å, which ranks 0.24 J/m² behind: electron barrier −0.82 eV, hole barrier 1.69 eV, dipole +0.83 eV and work of separation 1.71 J/m², with a bare work function of 4.85 eV for ScPt₃ and Pt–O nearest across (its joined cell's furthest atom, of Pt, moved 0.26 Å; less sure, for charge in r²SCAN's own bands and a negative barrier)"], "bonding": "shortest distance across 2.01 Å (Sc–O, the film's atom first); contacts within 1.17 times their covalent radii and 0.7 Å of both atoms' shortest: Sc–O 4.5 per nm² at 2.01–2.02 Å, Pt–Cd 6.0 per nm² at 2.73–2.91 Å", "structure": {"cell_A": [[6.655, 0.0, 0.0], [0.0, 9.982, 0.0], [0.0, 0.0, 50.4]], "symbols": "Cd O Cd O Cd O Cd O Cd O Cd O Cd O Cd O Cd O Cd O Cd O Cd O Cd O Cd O Cd O Cd O Cd O Cd O Cd O Cd O Cd O Cd O Cd O Cd O Cd O Cd O Cd O Cd O Cd O Cd O Cd O Cd O Cd O Cd O Cd O Cd O Cd O Cd O Cd O Cd O Cd O Cd O Cd O Cd O Cd O Cd O Cd O Cd O Cd O Cd O Cd O Cd O Cd O Cd O Cd O Cd O Cd O Cd O Cd O Cd O Pt Pt Sc Pt Pt Pt Sc Pt Pt Pt Sc Pt Pt Pt Sc Pt Pt Pt Sc Pt Pt Pt Sc Pt Pt Pt Sc Pt Pt Pt Sc Pt Pt Pt Sc Pt Pt Pt Sc Pt Pt Pt Sc Pt Pt Pt Sc Pt Pt Pt Sc Pt Pt Pt Sc Pt Pt Pt Sc Pt", "substrate_atoms": 120, "positions_from_the_learned_potential_A": [[1.66, 1.66, 7.17], [6.65, 9.98, 7.16], [6.65, 9.98, 9.49], [1.66, 1.66, 9.5], [1.66, 1.66, 11.83], [0.0, 0.0, 11.83], [0.0, 0.0, 14.18], [1.66, 1.66, 14.18], [1.66, 1.66, 16.54], [0.0, 0.0, 16.54], [0.0, 0.0, 18.89], [1.66, 1.66, 18.89], [1.66, 1.66, 21.24], [0.0, 0.0, 21.24], [0.0, 0.0, 23.59], [1.66, 1.66, 23.59], [1.66, 1.68, 25.9], [6.63, 0.01, 25.99], [6.58, 0.01, 28.27], [1.59, 1.55, 28.17], [1.66, 4.99, 7.17], [6.65, 3.33, 7.16], [6.65, 3.33, 9.49], [1.66, 4.99, 9.5], [1.66, 4.99, 11.83], [0.0, 3.33, 11.83], [0.0, 3.33, 14.18], [1.66, 4.99, 14.18], [1.66, 4.99, 16.54], [0.0, 3.33, 16.54], [0.0, 3.33, 18.89], [1.66, 4.99, 18.89], [1.66, 4.99, 21.24], [0.0, 3.33, 21.24], [0.0, 3.33, 23.59], [1.66, 4.99, 23.59], [1.67, 4.98, 25.9], [6.58, 3.31, 26.05], [0.1, 3.2, 28.36], [1.74, 5.11, 28.16], [1.66, 8.32, 7.17], [6.65, 6.65, 7.16], [6.65, 6.65, 9.49], [1.66, 8.32, 9.5], [1.66, 8.32, 11.83], [0.0, 6.65, 11.83], [0.0, 6.65, 14.18], [1.66, 8.32, 14.18], [1.66, 8.32, 16.54], [0.0, 6.65, 16.54], [0.0, 6.65, 18.89], [1.66, 8.32, 18.89], [1.66, 8.32, 21.24], [0.0, 6.65, 21.24], [0.0, 6.65, 23.59], [1.66, 8.32, 23.59], [1.67, 8.32, 25.87], [0.03, 6.67, 25.97], [0.04, 6.72, 28.23], [1.66, 8.32, 28.64], [4.99, 1.66, 7.17], [3.33, 9.98, 7.16], [3.32, 9.98, 9.49], [4.99, 1.66, 9.5], [4.99, 1.66, 11.83], [3.33, 0.0, 11.83], [3.33, 0.0, 14.18], [4.99, 1.66, 14.18], [4.99, 1.66, 16.54], [3.33, 0.0, 16.54], [3.33, 0.0, 18.89], [4.99, 1.66, 18.89], [4.99, 1.66, 21.24], [3.33, 0.0, 21.24], [3.33, 0.0, 23.59], [4.99, 1.66, 23.59], [4.96, 1.67, 25.9], [3.3, 9.97, 25.97], [3.3, 9.92, 28.24], [4.62, 1.73, 28.74], [4.99, 4.99, 7.17], [3.33, 3.33, 7.16], [3.32, 3.33, 9.49], [4.99, 4.99, 9.5], [4.99, 4.99, 11.83], [3.33, 3.33, 11.83], [3.33, 3.33, 14.18], [4.99, 4.99, 14.18], [4.99, 4.99, 16.54], [3.33, 3.33, 16.54], [3.33, 3.33, 18.89], [4.99, 4.99, 18.89], [4.99, 4.99, 21.24], [3.33, 3.33, 21.24], [3.33, 3.33, 23.59], [4.99, 4.99, 23.59], [5.02, 4.99, 25.9], [3.4, 3.34, 26.05], [3.21, 3.46, 28.35], [5.35, 4.94, 28.73], [4.99, 8.32, 7.17], [3.33, 6.65, 7.16], [3.32, 6.65, 9.49], [4.99, 8.32, 9.5], [4.99, 8.32, 11.83], [3.33, 6.65, 11.83], [3.33, 6.65, 14.18], [4.99, 8.32, 14.18], [4.99, 8.32, 16.54], [3.33, 6.65, 16.54], [3.33, 6.65, 18.89], [4.99, 8.32, 18.89], [4.99, 8.32, 21.24], [3.33, 6.65, 21.24], [3.33, 6.65, 23.59], [4.99, 8.32, 23.59], [4.99, 8.32, 25.87], [3.35, 6.65, 25.99], [3.4, 6.64, 28.27], [4.99, 8.32, 28.15], [3.89, 4.16, 43.24], [1.63, 5.84, 43.24], [6.08, 5.0, 41.99], [1.65, 3.34, 41.92], [1.66, 5.83, 40.51], [3.86, 4.16, 40.51], [1.65, 3.33, 39.13], [6.09, 5.0, 39.14], [3.87, 4.17, 37.75], [1.65, 5.83, 37.75], [6.09, 5.0, 36.34], [1.65, 3.33, 36.34], [1.63, 5.83, 34.95], [3.87, 4.17, 34.95], [1.65, 3.34, 33.56], [6.07, 5.0, 33.5], [3.86, 4.15, 32.06], [1.59, 5.79, 32.04], [5.96, 4.97, 30.65], [1.65, 3.33, 30.83], [6.11, 7.49, 43.24], [3.85, 9.17, 43.24], [1.65, 8.33, 41.99], [3.87, 6.67, 41.92], [3.87, 9.16, 40.51], [6.08, 7.49, 40.51], [3.87, 6.66, 39.13], [1.65, 8.33, 39.14], [6.09, 7.49, 37.75], [3.87, 9.16, 37.75], [1.65, 8.33, 36.34], [3.87, 6.66, 36.34], [3.86, 9.16, 34.94], [6.09, 7.5, 34.94], [3.85, 6.66, 33.6], [1.65, 8.33, 33.5], [6.11, 7.48, 32.04], [3.84, 9.17, 32.04], [1.65, 8.33, 30.64], [3.83, 6.68, 30.97], [1.67, 0.83, 43.24], [6.07, 2.52, 43.24], [3.87, 1.67, 41.99], [6.09, 0.01, 41.92], [6.09, 2.51, 40.51], [1.65, 0.84, 40.51], [6.09, 0.01, 39.13], [3.87, 1.67, 39.14], [1.65, 0.84, 37.75], [6.09, 2.5, 37.75], [3.87, 1.67, 36.34], [6.09, 0.01, 36.34], [6.08, 2.5, 34.95], [1.67, 0.85, 34.95], [6.1, 0.01, 33.6], [3.88, 1.67, 33.5], [1.7, 0.87, 32.04], [6.1, 2.51, 32.07], [4.0, 1.7, 30.66], [6.12, 9.96, 30.97]], "relaxed_positions_A": [[1.66, 1.66, 7.17], [6.65, 9.98, 7.16], [6.65, 9.98, 9.49], [1.66, 1.66, 9.5], [1.66, 1.66, 11.83], [0.0, 0.0, 11.83], [0.0, 0.0, 14.18], [1.66, 1.66, 14.18], [1.66, 1.66, 16.54], [0.0, 0.0, 16.54], [0.0, 0.0, 18.89], [1.66, 1.66, 18.89], [1.66, 1.66, 21.24], [0.0, 0.0, 21.24], [0.0, 0.0, 23.59], [1.66, 1.66, 23.59], [1.65, 1.68, 25.9], [6.63, 0.0, 25.98], [6.57, 0.01, 28.29], [1.57, 1.53, 28.13], [1.66, 4.99, 7.17], [6.65, 3.33, 7.16], [6.65, 3.33, 9.49], [1.66, 4.99, 9.5], [1.66, 4.99, 11.83], [0.0, 3.33, 11.83], [0.0, 3.33, 14.18], [1.66, 4.99, 14.18], [1.66, 4.99, 16.54], [0.0, 3.33, 16.54], [0.0, 3.33, 18.89], [1.66, 4.99, 18.89], [1.66, 4.99, 21.24], [0.0, 3.33, 21.24], [0.0, 3.33, 23.59], [1.66, 4.99, 23.59], [1.67, 4.98, 25.9], [6.58, 3.31, 26.05], [0.12, 3.18, 28.38], [1.75, 5.13, 28.13], [1.66, 8.32, 7.17], [6.65, 6.65, 7.16], [6.65, 6.65, 9.49], [1.66, 8.32, 9.5], [1.66, 8.32, 11.83], [0.0, 6.65, 11.83], [0.0, 6.65, 14.18], [1.66, 8.32, 14.18], [1.66, 8.32, 16.54], [0.0, 6.65, 16.54], [0.0, 6.65, 18.89], [1.66, 8.32, 18.89], [1.66, 8.32, 21.24], [0.0, 6.65, 21.24], [0.0, 6.65, 23.59], [1.66, 8.32, 23.59], [1.66, 8.32, 25.89], [0.02, 6.66, 25.95], [0.04, 6.72, 28.22], [1.66, 8.32, 28.63], [4.99, 1.66, 7.17], [3.33, 9.98, 7.16], [3.32, 9.98, 9.49], [4.99, 1.66, 9.5], [4.99, 1.66, 11.83], [3.33, 0.0, 11.83], [3.33, 0.0, 14.18], [4.99, 1.66, 14.18], [4.99, 1.66, 16.54], [3.33, 0.0, 16.54], [3.33, 0.0, 18.89], [4.99, 1.66, 18.89], [4.99, 1.66, 21.24], [3.33, 0.0, 21.24], [3.33, 0.0, 23.59], [4.99, 1.66, 23.59], [4.97, 1.67, 25.92], [3.3, 9.98, 25.95], [3.28, 9.92, 28.22], [4.59, 1.73, 28.72], [4.99, 4.99, 7.17], [3.33, 3.33, 7.16], [3.32, 3.33, 9.49], [4.99, 4.99, 9.5], [4.99, 4.99, 11.83], [3.33, 3.33, 11.83], [3.33, 3.33, 14.18], [4.99, 4.99, 14.18], [4.99, 4.99, 16.54], [3.33, 3.33, 16.54], [3.33, 3.33, 18.89], [4.99, 4.99, 18.89], [4.99, 4.99, 21.24], [3.33, 3.33, 21.24], [3.33, 3.33, 23.59], [4.99, 4.99, 23.59], [5.01, 4.99, 25.92], [3.4, 3.34, 26.05], [3.19, 3.47, 28.38], [5.38, 4.93, 28.72], [4.99, 8.32, 7.17], [3.33, 6.65, 7.16], [3.32, 6.65, 9.49], [4.99, 8.32, 9.5], [4.99, 8.32, 11.83], [3.33, 6.65, 11.83], [3.33, 6.65, 14.18], [4.99, 8.32, 14.18], [4.99, 8.32, 16.54], [3.33, 6.65, 16.54], [3.33, 6.65, 18.89], [4.99, 8.32, 18.89], [4.99, 8.32, 21.24], [3.33, 6.65, 21.24], [3.33, 6.65, 23.59], [4.99, 8.32, 23.59], [4.99, 8.32, 25.87], [3.35, 6.65, 25.98], [3.41, 6.65, 28.29], [4.99, 8.32, 28.12], [3.89, 4.16, 43.26], [1.64, 5.84, 43.26], [6.09, 5.0, 42.01], [1.65, 3.34, 41.94], [1.66, 5.83, 40.53], [3.87, 4.16, 40.53], [1.65, 3.33, 39.15], [6.09, 5.0, 39.16], [3.87, 4.17, 37.77], [1.65, 5.83, 37.77], [6.09, 5.0, 36.35], [1.65, 3.33, 36.35], [1.64, 5.82, 34.95], [3.88, 4.16, 34.96], [1.65, 3.33, 33.56], [6.07, 5.0, 33.53], [3.87, 4.16, 32.08], [1.59, 5.79, 32.06], [5.95, 4.98, 30.65], [1.65, 3.33, 30.84], [6.11, 7.49, 43.26], [3.85, 9.17, 43.26], [1.65, 8.33, 42.01], [3.87, 6.67, 41.94], [3.88, 9.16, 40.53], [6.09, 7.49, 40.53], [3.87, 6.66, 39.15], [1.65, 8.33, 39.16], [6.09, 7.49, 37.77], [3.87, 9.16, 37.77], [1.65, 8.32, 36.35], [3.87, 6.66, 36.35], [3.86, 9.16, 34.96], [6.1, 7.49, 34.96], [3.86, 6.66, 33.61], [1.65, 8.32, 33.52], [6.12, 7.48, 32.07], [3.84, 9.17, 32.07], [1.65, 8.32, 30.64], [3.84, 6.69, 30.99], [1.67, 0.83, 43.26], [6.07, 2.51, 43.26], [3.87, 1.67, 42.01], [6.09, 0.01, 41.94], [6.1, 2.51, 40.53], [1.65, 0.83, 40.53], [6.09, 0.01, 39.15], [3.87, 1.67, 39.16], [1.65, 0.84, 37.77], [6.09, 2.5, 37.77], [3.87, 1.67, 36.35], [6.09, 0.01, 36.35], [6.08, 2.51, 34.96], [1.67, 0.84, 34.95], [6.1, 0.01, 33.61], [3.89, 1.67, 33.53], [1.71, 0.87, 32.06], [6.09, 2.51, 32.08], [4.01, 1.69, 30.65], [6.12, 9.96, 30.99]], "largest_force_eV_per_A": 0.009}, "notes_on_the_results": {"warnings": ["r²SCAN all but closes CdO's gap, so its edges are less sure.", "The Fermi level has reached r²SCAN's own conduction band, whose carriers hold it back, so the barriers are less sure. The edges are read just behind the relaxed atoms.", "A negative barrier's size isn't reliable, since the edges were corrected after the charge had settled, and the k-mesh misses the band's extremum. It means that there is little or no barrier, and that the other is about the gap."]}, "run_times": ["structure search with the learned potential PET-MAD and D3 (180 atoms): 230 s on 16 vCPUs (Intel Xeon).", "r²SCAN+rVV10 potentials and edges of a bulk crystal in our DFT code (2 atoms): 6 s on 16 vCPUs (AMD EPYC).", "HSE06 band edges of a bulk crystal in our DFT code (2 atoms): 5 s on 16 vCPUs (AMD EPYC).", "r²SCAN+rVV10 relaxation of a slab in our DFT code, 5 runs (60 to 180 atoms): 78 to 905 s each on 16 vCPUs (AMD EPYC, Intel Xeon).", "r²SCAN+rVV10 single point of a slab in our DFT code, 2 runs (180 atoms): 537 to 697 s each on 60 vCPUs (AMD EPYC, Intel Xeon).", "r²SCAN+rVV10 single point of a slab in our DFT code, 3 runs (60 to 120 atoms): 109 to 182 s each on 16 vCPUs (AMD EPYC, Intel Xeon)."]}